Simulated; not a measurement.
{"formula": "AlCmO3", "space_group": "R-3c", "property": "orbital make-up of the electronic states", "method": {"name": "r²SCAN, with Löwdin's projections of the states", "program": "our DFT code", "known_error": "In our tests on 61 crystals, our DFT code and VASP agreed within 0.05 eV on a centre and 1 point on a share nine times in ten, but another choice of orbitals often changes a share by 10 to 60% of itself, and typically moves a centre by 0.1 eV, or by 0.3 for an early metal's d and 0.7 for a metal's p."}, "notes": ["Our DFT code projects the states on free atoms' orbitals, made orthogonal by Löwdin's method, and our own script averages over energy, so counts and shares are approximate.", "A shell's centre is the mean energy of the middle 80% of its filled states, over all its element's atoms, and its marks are the means around their 10% and 90% points. Its count includes its share of the bonds, so a formally empty shell has one too.", "What a shell has below the lowest energy that is counted, as in the 2s bands of N, O and F, is left out, so its count can be short.", "Energies are from the valence-band top, and states are counted down to −12 eV. A shell may have gaps between its marks, so its centre is a mean and needn't be a level. Weight in a distant band can pull a mark far out, and the centre too.", "In reality the 5f states of Cm are much changed by spin–orbit coupling and by correlation, which are left out, so their figures are only a rough guide.", "The shares of the highest filled and the lowest empty state are means over any states that are degenerate with them. Those within 0.3 eV can differ, since a flatter band nearby can outweigh that state.", "The rest of the states lies in shells that aren't named, such as most elements' outer s, or in no orbital, as between the atoms. Most metals' empty p shells aren't projected on, so their neighbours' counts and shares take in part of that weight.", "The d shell of Cm is wide enough to take in part of the neighbours' states, so its weight in the filled states can be too high.", "The remaining notes are on the crystal's structure and ground state.", "Nearly all the compounds of Cm from which the hull is built are copies of like elements' compounds, so a missing competing phase is likelier than usual.", "The gap in r²SCAN is typically 20 to 30% too narrow, by our tests.", "With spin–orbit coupling a gap in r²SCAN is usually too narrow, so it needn't be nearer the real one than the gap without.", "r²SCAN can choose the wrong magnetic order, or give one to a crystal that really has none."], "structure": {"cell": {"a": 5.333, "c": 12.881}, "sites": [["Al", "6b", 0, 0, 0], ["Cm", "6a", 0, 0, 0.25], ["O", "18e", 0.4444, 0, 0.25]], "relaxed_in": "r²SCAN", "starting_structure": "a guess, made by putting other elements into another crystal's structure, with its cell estimated from like compounds, by learned potentials and a fit to DFT's volumes"}, "values": {"filled_shells": {"Al 3p": {"electrons_per_atom": 0.6, "centre_eV": -4.63, "lower_mark_eV": -6.2, "upper_mark_eV": -2.6}, "Cm 6d": {"electrons_per_atom": 1.2, "centre_eV": -3.38, "lower_mark_eV": -5.6, "upper_mark_eV": -1.1}, "Cm 5f": {"electrons_per_atom": 7.1, "centre_eV": -1.07, "lower_mark_eV": -2.3, "upper_mark_eV": -0.4}, "O 2p": {"electrons_per_atom": 5.0, "centre_eV": -2.96, "lower_mark_eV": -5.5, "upper_mark_eV": -0.9}}, "shares_within_0.3_eV_of_the_valence_band_top_percent": {"Cm 5f": 55, "O 2p": 40, "Cm 6d": 3, "the rest": 1}, "shares_within_0.3_eV_of_the_conduction_band_bottom_percent": {"Cm 5f": 95, "Cm 6d": 2, "O 2p": 1, "the rest": 1}, "shares_of_the_highest_filled_state_percent": {"Cm 5f": 58, "O 2p": 38, "Cm 6d": 2, "the rest": 2}, "shares_of_the_lowest_empty_state_percent": {"Cm 5f": 90, "Cm 6d": 7, "O 2p": 1, "the rest": 1}}, "ground_state": {"method": "r²SCAN", "program": "our DFT code", "energy_above_hull_meV_per_atom": 0, "magnetic_order": "antiferromagnetic"}, "run_times": {"this_property": ["Our DFT code, r²SCAN single point with density of states (10 atoms, 6×6×6 k-mesh, 13×13×13 k-mesh for the density of states, spin-polarised): 37 s on 16 vCPUs (Intel Xeon)."]}}